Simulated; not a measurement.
{"formula": "AgB3O5", "space_group": "Pna2_1", "property": "Bader charges", "method": {"name": "r²SCAN, with Bader's analysis of the density", "program": "our DFT code", "known_error": "In our tests on over 100 crystals, our DFT code's and VASP's mean charges of an element differed by 0.01 e in the median, and by about 0.3 e at most, in perchlorates, where our DFT code's match a calculation with all the electrons."}, "notes": ["A Bader charge is not an oxidation state: in a salt it's usually smaller, and in an alloy it also counts how the atoms share the space.", "Our own script averages the atoms' charges, and gives any maximum of the density on a bond between two like atoms of a non-metal or metalloid to those atoms.", "The remaining notes are on the crystal's structure and ground state.", "A crystal with this formula and space group has been made, but this one began from another, predicted structure, and needn't have the same arrangement of atoms.", "r²SCAN puts Cu's and Ag's filled d levels too high, so such a compound's gap is typically 0.8 to 1.5 eV too narrow, and can close."], "structure": {"cell": {"a": 9.129, "b": 7.917, "c": 5.105}, "sites": [["Ag", "4a", 0.0533, 0.0542, 0], ["B", "4a", 0.0143, 0.6437, 0.1378], ["B", "4a", 0.1804, 0.4266, 0.9623], ["B", "4a", 0.1773, 0.7199, 0.7818], ["O", "4a", 0.0783, 0.4909, 0.1567], ["O", "4a", 0.0703, 0.764, 0.965], ["O", "4a", 0.1028, 0.3078, 0.7856], ["O", "4a", 0.1997, 0.8376, 0.5914], ["O", "4a", 0.2428, 0.5662, 0.7997]], "relaxed_in": "r²SCAN", "starting_structure": "a guess, made by putting other elements into another crystal's structure, and relaxing or resizing it with learned potentials"}, "values": {"mean_charges_e": {"Ag": 0.7, "B": 2.44, "O": -1.6}, "mean_basin_volumes_Å3": {"Ag": 18.1, "B": 1.4, "O": 14.0}}, "ground_state": {"method": "r²SCAN", "program": "our DFT code", "energy_above_hull_meV_per_atom": 0, "magnetic_order": "none"}, "run_times": {"this_property": ["Our DFT code, r²SCAN single point with Bader charges (36 atoms, 108 k-points): 36 s on 16 vCPUs (AMD EPYC)."]}}